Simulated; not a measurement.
{"formula": "Bi6Ti3RuO18", "space_group": "P1", "property": "magnetic ground state among collinear orders", "method": {"name": "r²SCAN", "program": "dft", "known_error": "On oxides and halides that come out as metals without a U in our tests, it told rightly whether a magnet has a net moment or is an antiferromagnet in 25 of 44, and gave moments to 32 of 38 that have no magnetic order. Its competing phases and elements may have used one too. Put on one zero, their energies agreed within 0.13 meV per atom in nine of ten, but about one magnetic run in fifty ended in another state."}, "notes": ["The moments are spins alone, and a site's is that within a sphere whose radius is about 0.4 of its atom's shortest bond. That holds only a third to three quarters of a 4d or 5d ion's spin.", "A label such as O8 counts that element's sites, in the structure's order.", "The values with spin–orbit coupling rest on a further run, with no atom moved and the spins started along c. All the others leave it out.", "The polarisation is averaged over about 0.1 eV.", "Without a U, r²SCAN can turn an insulating oxide or halide with moments into a metal.", "The magnetic orders were compared without spin–orbit coupling, which is strong on Ru, and can change which is lowest.", "r²SCAN can give a metal moments that are too large, or that the real one lacks, and can choose the wrong order."], "caution": "Some of these results are doubtful; see the notes after them.", "values": {"magnetic_order": "ferromagnetic", "kind_of_order_is_decided_in_this_method": false, "net_moment_μB_per_formula_unit": 2.0, "magnetisation_T": 0.064, "site_moments_μB": {"Ru": 1.01, "O8": 0.14, "O9": 0.03, "O13": 0.15, "O16": 0.1}, "spin_polarisation_at_fermi_level_percent": 100, "whole_band_gap_of_the_insulating_spin_eV": 1.04, "with_spin_orbit": {"sizes_of_spin_moments_μB": {"Ru": 1.0}, "net_spin_moment_μB_per_formula_unit": 1.99}, "without_it_on_the_same_k_points": {"sizes_of_spin_moments_μB": {"Ru": 1.01}, "net_spin_moment_μB_per_formula_unit": 2.0}, "list_of_orders": [{"order": "parallel spins", "energy_meV_per_magnetic_atom": 0}, {"order": "spins opposed in none of the Ru–Ru pairs at 5.34 Å, none at 5.39 Å and all at 12.88 Å", "energy_meV_per_magnetic_atom": 0.0}, {"order": "spins opposed in none of the Ru–Ru pairs at 5.34 Å, half at 5.39 Å and none at 12.88 Å", "energy_meV_per_magnetic_atom": 13.4}, {"order": "spins opposed in none of the Ru–Ru pairs at 5.34 Å, all at 5.39 Å and none at 12.88 Å", "energy_meV_per_magnetic_atom": 28}, {"order": "spins opposed in all of the Ru–Ru pairs at 5.34 Å, none at 5.39 Å and none at 12.88 Å", "energy_meV_per_magnetic_atom": 40}]}, "structure": {"cell": {"a": 5.343, "b": 5.392, "c": 12.88, "alpha": 89.89, "beta": 101.98, "gamma": 90.22}, "sites": [["Bi", "1a", 0, 0, 0], ["Bi", "1a", 0.0694, 0.4859, 0.2073], ["Bi", "1a", 0.2818, 0.4958, 0.6076], ["Bi", "1a", 0.4685, 0.5082, 0.0013], ["Bi", "1a", 0.6073, 0.9983, 0.2054], ["Bi", "1a", 0.7747, 0.0061, 0.6096], ["Ti", "1a", 0.1963, 0.0403, 0.4223], ["Ti", "1a", 0.3633, 0.0483, 0.7762], ["Ti", "1a", 0.868, 0.5512, 0.7774], ["Ru", "1a", 0.6903, 0.5562, 0.4262], ["O", "1a", 0.0459, 0.0834, 0.2821], ["O", "1a", 0.0603, 0.2828, 0.7279], ["O", "1a", 0.1221, 0.7813, 0.7272], ["O", "1a", 0.2744, 0.2668, 0.1001], ["O", "1a", 0.2884, 0.7663, 0.0989], ["O", "1a", 0.3452, 0.0927, 0.5829], ["O", "1a", 0.3855, 0.044, 0.9131], ["O", "1a", 0.3937, 0.3728, 0.4111], ["O", "1a", 0.4822, 0.8611, 0.4094], ["O", "1a", 0.5563, 0.3621, 0.7569], ["O", "1a", 0.6572, 0.8622, 0.7578], ["O", "1a", 0.6908, 0.5903, 0.583], ["O", "1a", 0.69, 0.5585, 0.2824], ["O", "1a", 0.7729, 0.2703, 0.0999], ["O", "1a", 0.7873, 0.7678, 0.1009], ["O", "1a", 0.9176, 0.2953, 0.463], ["O", "1a", 0.9903, 0.7827, 0.4567], ["O", "1a", 0.9795, 0.5517, 0.9142]], "relaxed_in": "r²SCAN", "starting_structure": "a guess, made by putting other elements into another crystal's structure, and relaxing or resizing it with learned potentials"}, "ground_state": {"method": "r²SCAN", "program": "dft", "energy_above_hull_meV_per_atom": 6}, "notes_on_the_results": {"notes": ["By their coarse meshes of k-points, the list's energies can be several meV off.", "The magnetic order is undecided, since the lowest states are too close to rank with confidence. One of them has opposed spins and no net moment, and the values are for another.", "This is the lowest state found from ten collinear starts. The list's distances and energies, per Ru, are from rougher runs with fewer k-points, on the structure relaxed from parallel spins. With the full k-points, and relaxed only where that promised a gain, the best other state lies within 0.1 meV per Ru of it. The list leaves out further states, from +28 up.", "Other spin states of Ru were relaxed from the one that is given, of a net 2 μB per Ru, with any net moment held. They kept its symmetry, so another distortion could lower them. The state without spin polarisation lies 416 meV per Ru higher.", "The ground state's Fermi level lies about 1.4 eV below a gap of about 1.0 eV, with 4 holes between them for every 28 atoms. It is a half-metal, with its gap in the minority spin."]}}